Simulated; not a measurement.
{"property": "segregation of a dopant, solute or vacancy to a planar fault", "host": "GaAs", "host_structure": "zinc-blende", "fault": "coherent twin boundary on (1 1 1)", "guest": "interstitial H, at a charge of +1", "series": ["Interstitials at the coherent twin boundary on (1 1 1) in zinc-blende GaAs"], "definition": "A segregation energy is that of the cell with the guest at a site, less that with it at the reference, 6.5 Å from the fault's middle. A negative one means that the fault binds the guest. The twin is a rotated one, which keeps the crystal's polarity. The cell has a uniform background of opposite charge, and no free carriers. The record is for this charge alone, which needn't be the stable one. The fault is polar: in r²SCAN an electron's potential energy steps by +0.001 eV across it, as the height rises towards the cation face. So a positive guest lies 0.001 eV higher anywhere below the fault, until free carriers screen the step. Its energies are shifted to count from the crystal on the other side, with the repeated cell's own field taken out. Every method takes r²SCAN's step, so they agree more than they otherwise would. ", "method": "r²SCAN in VASP 6.6.1, with plane waves and PAW, in a fixed periodic cell of 240 sites, in which the faults lie 16 Å apart and the guest 13.9 Å from its images. The learned potential PET-MAD, which knows no charge, relaxed 29 starts, in the empty spheres and bonds near the fault and far from it. r²SCAN relaxed every atom from 15 starts, among them the potential's lowest forms, shaken and without symmetry. It took the PAW files As, Ga and H, and our own optimiser moved the atoms. Any Bader charges are critic2's, on VASP's grid, and any moments are within the PAW spheres. The plane waves had a cutoff of 350 eV, with Gaussian smearing of 0.01 eV, and energies are taken to zero width. The k-mesh was 2×2×1, shifted off Γ. Each final structure was run with and without spin, unless it had closed shells and a gap of over 0.4 eV, and the lower state kept. HSE06 and PBEsol repeated the main sites as single points on r²SCAN's structures, at 350 and 350 eV. The structures were scaled by 1.002 for PBEsol, which brings the pure host to that functional's own volume. HSE06 began from r²SCAN's spin, at the one k-point (¼, ¼, ¼) and with a coarser grid for the orbitals, and its energies add r²SCAN's change from those to its own mesh and grid. There is no spin–orbit coupling, and no vibration or temperature. Neighbours are listed out to 3.00 Å, or to 1.22 times the nearest one's distance if that is more. The clean fault's and the perfect crystal's values are from smaller cells, with their own meshes and cutoffs. VASP's warning BRMIX is harmless where it comes from starting a charged cell with neutral atoms' densities.", "known_errors": "No segregation energy has been checked against a measurement. Wider or longer cells moved ten guests' energies by 0.003 eV (3%) on average, and at most by 0.019. A search with about three times the starts, and harder shakes, changed one of 32 cases drawn at random by over 0.01 eV: an interstitial H, by 0.08. None of those guests had a lone pair. Any checks and tests that are quoted were made in another program, our DFT code, on like cells. On 33 cases in semiconductors, the two programs' segregation energies differed on average by 0.005 eV (2%) in r²SCAN and 0.004 (2%) in HSE06, and at most by 0.04 of 1.5 eV.", "segregation_energy_on_the_lowest_site_found_in_the_fault's_own_layers_eV": {"r2SCAN": -0.055, "HSE06": -0.052, "PBEsol": -0.058}, "agreement": "The methods agree on the sign. They span 0.006, or 11% of their mean size.", "sites": [{"height_ang": 0.09, "segregation_energy_eV": {"r2SCAN": -0.055, "HSE06": -0.052, "PBEsol": -0.058}, "r2SCAN": {"neighbours_ang": "1 As at 1.541, 1 Ga at 1.866", "bader_charge_e": -0.3, "gap_on_a_mesh_that_misses_the_band_edges_eV": 1.38}}, {"height_ang": 0.47, "segregation_energy_eV": {"r2SCAN": 0.386}, "r2SCAN": {"neighbours_ang": "1 As at 1.524, 1 Ga at 2.550, 1 Ga at 2.707, 1 Ga at 2.725, 1 As at 2.835, 1 As at 2.852", "bader_charge_e": -0.2, "gap_on_a_mesh_that_misses_the_band_edges_eV": 1.08}}, {"height_ang": -1.69, "segregation_energy_eV": {"r2SCAN": -0.013}, "r2SCAN": {"neighbours_ang": "1 As at 1.538, 1 Ga at 1.860", "bader_charge_e": -0.3, "gap_on_a_mesh_that_misses_the_band_edges_eV": 1.3}}, {"height_ang": 2.11, "segregation_energy_eV": {"r2SCAN": 0.365}, "r2SCAN": {"neighbours_ang": "1 As at 1.545, 2 Ga at 2.194", "bader_charge_e": -0.2, "gap_on_a_mesh_that_misses_the_band_edges_eV": 1.5}}, {"height_ang": -3.21, "segregation_energy_eV": {"r2SCAN": 0.014}, "r2SCAN": {"neighbours_ang": "1 As at 1.533, 1 Ga at 1.862", "bader_charge_e": -0.3, "gap_on_a_mesh_that_misses_the_band_edges_eV": 1.39}}, {"height_ang": 3.36, "segregation_energy_eV": {"r2SCAN": -0.004}, "r2SCAN": {"neighbours_ang": "1 As at 1.536, 1 Ga at 1.878", "bader_charge_e": -0.3, "gap_on_a_mesh_that_misses_the_band_edges_eV": 1.39}}, {"height_ang": 4.89, "segregation_energy_eV": {"r2SCAN": 0.004}, "r2SCAN": {"neighbours_ang": "1 As at 1.536, 1 Ga at 1.863", "bader_charge_e": -0.3, "gap_on_a_mesh_that_misses_the_band_edges_eV": 1.38}}, {"height_ang": -5.87, "segregation_energy_eV": {"r2SCAN": 0.519}, "r2SCAN": {"neighbours_ang": "1 As at 1.527, 1 Ga at 2.422, 1 Ga at 2.585, 1 Ga at 2.721, 1 As at 2.722, 1 As at 2.873", "bader_charge_e": -0.2, "gap_on_a_mesh_that_misses_the_band_edges_eV": 1.07}}, {"height_ang": -6.47, "role": "the reference", "stands_at_eV": 0.001, "r2SCAN": {"neighbours_ang": "1 As at 1.537, 1 Ga at 1.860", "bader_charge_e": -0.3, "gap_on_a_mesh_that_misses_the_band_edges_eV": 1.38}}], "clean_fault_r2SCAN": {"energy_mJ_per_m2": 24.1, "expansion_along_the_normal_ang": 0.014, "volume_for_each_site_ang3": 22.83}, "perfect_crystal_r2SCAN": {"space_group": "F-43m (216)", "unstrained_cell_to_which_the_indices_refer": {"a_ang": 5.672, "b_ang": 5.672, "c_ang": 5.672, "alpha": 90.0, "beta": 90.0, "gamma": 90.0}, "bulk_modulus_at_fixed_shape_and_sites_GPa": 74, "unstrained_gap_on_its_own_denser_mesh_eV": 0.98}, "structures_r2SCAN": {"about": "The atoms are those nearest the guest, in Å from it, with z along the fault's normal.", "cell_ang": [[12.032, -6.947, 0.0], [0.0, 13.893, 0.0], [0.0, 0.0, 32.775]], "at_a_height_of_0.09_ang": ["H 0.000 0.000 0.000", "As -0.002 0.000 1.541", "Ga 0.000 0.002 -1.866", "Ga 2.094 1.210 2.046", "Ga -0.003 -2.421 2.044", "Ga -2.099 1.209 2.044", "As 0.000 -2.383 -2.196", "As -2.064 1.193 -2.196", "As 2.064 1.193 -2.196", "As 4.018 -0.006 1.150", "As 2.003 3.484 1.150", "As 2.013 -3.480 1.151", "As -2.007 3.484 1.151", "As -2.017 -3.480 1.150", "As -4.023 -0.007 1.150", "Ga -2.034 -3.478 -1.319", "Ga 2.033 -3.478 -1.318", "Ga 4.030 -0.020 -1.318", "Ga -4.030 -0.021 -1.318", "Ga 1.996 3.502 -1.318", "Ga -1.996 3.502 -1.318"], "at_the_reference": ["H 0.000 0.000 0.000", "As -0.038 0.012 1.537", "Ga -0.043 0.015 -1.860", "Ga 2.055 -1.197 2.047", "Ga -0.041 2.432 2.038", "Ga -2.137 -1.198 2.035", "As 2.021 1.205 -2.188", "As -0.043 -2.369 -2.186", "As -2.107 1.204 -2.185", "As 3.976 0.017 1.145", "As 1.964 -3.469 1.145", "As 1.972 3.491 1.143", "As -2.047 -3.471 1.142", "Ga 3.985 -0.015 -1.312", "Ga 1.994 -3.462 -1.312", "As -2.055 3.491 1.143", "As -4.061 0.018 1.143", "Ga 1.948 3.515 -1.313", "Ga -2.080 -3.463 -1.314", "Ga -2.034 3.516 -1.313", "Ga -4.072 -0.015 -1.313"]}, "run_times": ["r²SCAN relaxation of the perfect crystal, in VASP (2 atoms): 119 s on 16 vCPUs (AMD EPYC).", "r²SCAN relaxation of a fault, with single points of it and of the perfect crystal, in VASP, 2 runs (20 to 44 atoms): 1,407 to 1,869 s each on 32 vCPUs (AMD EPYC).", "a search of a guest's sites and forms on the learned potential PET-MAD (240 atoms): 238 s on 16 vCPUs (AMD EPYC).", "r²SCAN runs of the wide cell without a guest, in VASP, 2 runs (240 atoms): 828 to 3,618 s each on 32 vCPUs (AMD EPYC).", "r²SCAN relaxation and single point of a guest at one site, in VASP, 15 runs (241 atoms): 2,745 to 11,001 s each on 32 vCPUs (AMD EPYC, Intel Xeon).", "HSE06 single points on r²SCAN's structures, in VASP, 2 runs (241 atoms): 4,446 to 5,424 s each on 32 vCPUs (AMD EPYC, Intel Xeon).", "PBEsol search for the perfect crystal's volume, in VASP (2 atoms): 22 s on 16 vCPUs (Intel Xeon).", "PBEsol single points on r²SCAN's structures, in VASP, 2 runs (241 atoms): 300 to 389 s each on 32 vCPUs (Intel Xeon)."]}